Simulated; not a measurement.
{"material": "Fm-3m K₂Se(110) on Ibam Ba₂ZnBi₂(011)", "family": "junctions of semiconductors and insulators", "design": {"substrate": "Ba2ZnBi2", "film": "K2Se", "fit": 1}, "method": "One abrupt interface between two stoichiometric slabs in vacuum, at 0 K, with the film strained to the substrate. Indices are on the axes of each space group's standard setting. Each crystal was relaxed beforehand in r²SCAN+rVV10 in VASP. The learned potential PET-MAD ranked its faces and endings, and with D3 chose the arrangement, and but for magnetic metals and some other magnets set the film's thinning and inner displacements and each slab's far face, which DFT holds as they are. r²SCAN+rVV10 in our DFT code (PAW, 480 eV, dipole correction) relaxed up to 6 Å on each side of the interface, and the same atoms of each slab alone, for up to three pairs of endings. The values are those of the pair with the highest work of separation less the cost of its two cuts, which is the potential's less what the bare slabs gain in DFT. Band edges are those of the unstrained bulk crystals in HSE06, plus any spin–orbit shift from r²SCAN in VASP, lined up by the atoms' potentials in each slab's middle, and followed to the interface along any field there.", "check_against_measurements": {"summary": "The valence offsets were compared with published measurements on 103 pairs, whatever face was measured, and the conduction offsets on 40, many of them derived from measured gaps. They were 0.91 and 0.93 eV off (root mean square). Half of the valence offsets were within 0.38 eV, but 19 missed by over 1 eV, and the worst by 3.9 eV. Sorted afterwards, those with a face that is said to be made neutral by a partly filled plane, or with a warning of a field, did no better than predicting no change, and those with a gap of over 6 eV were about 1.2 eV off. The work and the dipole are unchecked. About a fifth of the library was added after this comparison: most of its magnets, ordered alloys and semimetals, every crystal of over 24 atoms, and those with Pr, Nd or a noble gas.", "properties": {"valence offset": {"bar": "missed, with a mean error in a change of 0.92 eV, against a bar of 0.35 and 1.76 for predicting no change", "least_change_taken_as_resolved": "0.95 eV"}, "conduction offset": {"bar": "missed, with a mean error in a change of 0.70 eV, against a bar of 0.35 and 1.42 for predicting no change", "least_change_taken_as_resolved": "0.95 eV"}}}, "known_limit": "Our DFT code often warns that a k-mesh, which is shifted off Γ, lacks the crystal's symmetry. For 107 bulk crystals with that warning, the HSE06 gaps were within 0.1 eV of VASP's. Its effect on the slabs is untested.", "warnings": ["Spin–orbit coupling may close or invert Ba₂ZnBi₂'s gap, which these edges don't allow for, so they may be out by a few tenths of an eV.", "Nothing tests how far the two crystals would react in time, or whether this interface could be grown. Other faces, endings or oxygen contents can give very different values."], "caution": "Some of these results are doubtful; see the notes after them.", "substrate": {"formula": "Ba2ZnBi2", "space_group": "Ibam", "lattice_lengths_A": [7.304, 14.387, 7.094], "face": "(011)", "cells_in_the_ending": 1, "outer_planes_before_relaxing": "BaBi, Zn at 0.9 Å, BaBi at 1.7 Å", "on_the_relaxed_bare_face": "each element's outermost atom lies at a depth of 0.0 Å for Bi, 0.3 Å for Ba and 0.5 Å for Zn", "hse06_gap_eV": 0.03, "r2scan_rvv10_gap_without_spin_orbit_coupling_eV": 0.37, "spin_orbit_coupling_included": true, "bare_ionisation_energy_eV": 3.14, "bare_electron_affinity_eV": 3.11}, "film": {"formula": "K2Se", "space_group": "Fm-3m", "lattice_lengths_A": [7.636, 7.636, 7.636], "face": "(110)", "cells_in_the_ending": 1, "outer_planes_before_relaxing": "K₂Se, K₂Se at 2.7 Å", "on_the_relaxed_bare_face": "each element's outermost atom lies at a depth of 0.0 Å for K and 0.1 Å for Se", "note": "The lattice lengths are the unstrained crystal's, and the bare levels the strained film's.", "hse06_gap_eV": 2.96, "r2scan_rvv10_gap_without_spin_orbit_coupling_eV": 2.48, "spin_orbit_coupling_included": true, "bare_ionisation_energy_eV": 4.51, "bare_electron_affinity_eV": 1.55}, "fit": "3 cells of K₂Se(110) on 2 of Ba₂ZnBi₂(011), with [001] along [100], in 117.2 Å² and 133 atoms; the film is strained by −1.0% and −4.3% in the plane and +2.3% along its normal", "values": {"valence_offset_eV": -2.78, "conduction_offset_eV": 0.15, "work_of_separation_J_per_m2": 0.51, "shortest_distance_across_A": 2.5, "interface_dipole_eV": -1.41, "alignment": "between types I and II, as the two conduction edges are nearly level"}, "standard_errors": {}, "definitions": {"valence_offset_eV": "The film's valence edge less the substrate's.", "conduction_offset_eV": "The film's conduction edge less the substrate's.", "work_of_separation_J_per_m2": "The energy to part the interface into two relaxed slabs, with the film still strained.", "shortest_distance_across_A": "The shortest distance between an atom of the substrate and one of the film.", "interface_dipole_eV": "How far joining raises the film's levels against the substrate's, from where a common vacuum level puts them."}, "search": ["the learned potential PET-MAD, with D3's dispersion, relaxed 32 placings, and has a work of separation of 0.57 J/m² for this one", "Ba₂ZnBi₂ ends, before relaxing and in one cell of its face, in BaBi, Zn at 0.9 Å, BaBi at 1.7 Å", "K₂Se ends, before relaxing and in one cell of its face, in K₂Se, K₂Se at 2.7 Å"], "other_endings": [], "bonding": "shortest distance across 2.50 Å (Se–Zn, the film's atom first); contacts within 1.17 times their covalent radii and 0.7 Å of both atoms' shortest: Se–Zn 0.9 per nm² at 2.50 Å, Se–Ba 1.7 per nm² at 3.12–3.45 Å, K–Bi 6.0 per nm² at 3.39–3.99 Å, K–Zn 0.9 per nm² at 3.54 Å, K–Ba 2.6 per nm² at 3.91–4.22 Å", "structure": {"cell_A": [[7.304, 0.0, 0.0], [0.0, 16.041, 0.0], [0.0, 0.0, 53.76]], "symbols": "Bi Ba Zn Ba Bi Bi Ba Zn Ba Bi Bi Ba Zn Ba Bi Bi Ba Zn Ba Bi Bi Ba Zn Ba Bi Bi Ba Zn Ba Bi Bi Ba Zn Ba Bi Bi Ba Zn Ba Bi Bi Ba Zn Ba Bi Bi Ba Zn Ba Bi Bi Ba Zn Ba Bi Bi Ba Zn Ba Bi Bi Ba Zn Ba Bi Bi Ba Zn Ba Bi K K Se K K Se K K Se K K Se K K Se K K Se K K Se K K Se K K Se K K Se K K Se K K Se K K Se K K Se K K Se K K Se K K Se K K Se K K Se K K Se K K Se", "substrate_atoms": 70, "positions_from_the_learned_potential_A": [[5.77, 3.57, 7.02], [2.05, 3.3, 7.32], [6.79, 5.76, 8.04], [5.77, 0.45, 8.76], [2.15, 0.1, 8.89], [1.48, 5.23, 10.22], [5.04, 4.83, 10.52], [7.27, 7.41, 11.19], [1.51, 1.92, 11.94], [5.18, 1.63, 12.08], [5.78, 6.74, 13.52], [2.14, 6.45, 13.66], [3.65, 0.96, 14.39], [5.79, 3.49, 15.12], [2.12, 3.2, 15.26], [5.18, 0.29, 16.7], [5.16, 8.02, 16.84], [3.65, 2.53, 17.57], [1.51, 5.06, 18.3], [5.18, 4.77, 18.45], [2.12, 1.86, 19.88], [5.79, 1.57, 20.02], [3.65, 4.1, 20.75], [5.79, 6.63, 21.48], [2.12, 6.34, 21.63], [5.19, 3.48, 23.04], [1.53, 3.2, 23.27], [3.73, 5.6, 24.08], [5.07, 0.26, 24.59], [5.3, 7.78, 24.86], [2.23, 5.12, 26.49], [5.87, 4.72, 26.82], [3.45, 7.52, 26.94], [1.14, 1.22, 27.86], [4.59, 1.56, 27.68], [2.12, 11.59, 7.02], [5.7, 11.32, 7.32], [3.14, 13.78, 8.04], [2.12, 8.47, 8.76], [5.8, 8.12, 8.89], [5.13, 13.25, 10.22], [1.38, 12.85, 10.52], [3.62, 15.43, 11.19], [5.16, 9.94, 11.94], [1.53, 9.65, 12.08], [2.12, 14.76, 13.52], [5.79, 14.47, 13.66], [0.0, 8.98, 14.39], [2.14, 11.51, 15.12], [5.78, 11.22, 15.26], [1.53, 8.31, 16.7], [1.51, 16.04, 16.84], [0.0, 10.55, 17.57], [5.16, 13.08, 18.3], [1.53, 12.79, 18.45], [5.78, 9.88, 19.88], [2.14, 9.59, 20.02], [0.0, 12.12, 20.75], [2.14, 14.65, 21.48], [5.78, 14.36, 21.63], [1.45, 11.51, 23.1], [5.13, 11.2, 23.25], [7.26, 13.86, 23.96], [1.52, 8.25, 24.52], [1.49, 16.02, 24.67], [5.8, 13.1, 26.3], [2.21, 12.98, 26.24], [5.64, 15.2, 28.0], [6.14, 9.91, 27.52], [2.58, 9.85, 27.85], [1.12, 1.98, 46.72], [4.94, 1.98, 46.74], [6.68, 4.65, 46.62], [4.88, 4.65, 43.95], [1.2, 15.34, 43.96], [3.04, 1.98, 44.06], [1.24, 1.97, 41.24], [4.84, 1.97, 41.24], [6.69, 15.34, 41.25], [4.89, 15.34, 38.48], [1.19, 4.64, 38.48], [3.04, 1.97, 38.48], [1.24, 1.97, 35.72], [4.84, 1.97, 35.72], [6.69, 15.34, 35.72], [4.92, 15.24, 33.02], [1.33, 15.42, 32.84], [3.15, 2.06, 32.85], [2.96, 4.01, 29.94], [5.75, 1.8, 30.84], [7.15, 15.03, 30.01], [1.12, 7.32, 46.72], [4.94, 7.33, 46.74], [6.68, 10.0, 46.62], [4.88, 9.99, 43.95], [1.2, 4.65, 43.96], [3.04, 7.32, 44.06], [1.24, 7.32, 41.24], [4.84, 7.32, 41.24], [6.69, 4.64, 41.25], [4.89, 4.64, 38.48], [1.19, 9.99, 38.48], [3.04, 7.32, 38.48], [1.24, 7.32, 35.72], [4.84, 7.32, 35.72], [6.69, 4.64, 35.72], [4.92, 4.77, 33.07], [1.08, 4.58, 32.98], [2.89, 7.19, 32.9], [1.09, 7.47, 30.03], [4.63, 7.5, 30.26], [6.57, 4.8, 30.12], [1.12, 12.67, 46.72], [4.94, 12.68, 46.74], [6.68, 15.34, 46.62], [4.88, 15.34, 43.95], [1.2, 9.99, 43.96], [3.04, 12.67, 44.06], [1.24, 12.66, 41.24], [4.84, 12.66, 41.24], [6.69, 9.99, 41.25], [4.89, 9.99, 38.48], [1.19, 15.34, 38.48], [3.04, 12.66, 38.48], [1.24, 12.66, 35.72], [4.84, 12.66, 35.72], [6.69, 9.99, 35.72], [4.69, 9.94, 33.18], [1.15, 9.94, 33.07], [3.04, 12.69, 32.97], [1.31, 12.17, 30.31], [4.81, 12.61, 30.14], [6.45, 9.97, 30.64]], "relaxed_positions_A": [[5.77, 3.57, 7.02], [2.05, 3.3, 7.32], [6.79, 5.76, 8.04], [5.77, 0.45, 8.76], [2.15, 0.1, 8.89], [1.48, 5.23, 10.22], [5.04, 4.83, 10.52], [7.27, 7.41, 11.19], [1.51, 1.92, 11.94], [5.18, 1.63, 12.08], [5.78, 6.74, 13.52], [2.14, 6.45, 13.66], [3.65, 0.96, 14.39], [5.79, 3.49, 15.12], [2.12, 3.2, 15.26], [5.18, 0.29, 16.7], [5.16, 8.02, 16.84], [3.65, 2.53, 17.57], [1.51, 5.06, 18.3], [5.18, 4.77, 18.45], [2.12, 1.86, 19.88], [5.79, 1.57, 20.02], [3.65, 4.1, 20.75], [5.79, 6.63, 21.48], [2.12, 6.34, 21.63], [5.2, 3.45, 23.07], [1.55, 3.18, 23.24], [3.71, 5.6, 24.07], [5.09, 0.22, 24.59], [5.28, 7.79, 24.84], [2.2, 5.13, 26.45], [5.84, 4.71, 26.73], [3.45, 7.51, 26.95], [1.14, 1.26, 27.8], [4.59, 1.54, 27.69], [2.12, 11.59, 7.02], [5.7, 11.32, 7.32], [3.14, 13.78, 8.04], [2.12, 8.47, 8.76], [5.8, 8.12, 8.89], [5.13, 13.25, 10.22], [1.38, 12.85, 10.52], [3.62, 15.43, 11.19], [5.16, 9.94, 11.94], [1.53, 9.65, 12.08], [2.12, 14.76, 13.52], [5.79, 14.47, 13.66], [0.0, 8.98, 14.39], [2.14, 11.51, 15.12], [5.78, 11.22, 15.26], [1.53, 8.31, 16.7], [1.51, 16.04, 16.84], [0.0, 10.55, 17.57], [5.16, 13.08, 18.3], [1.53, 12.79, 18.45], [5.78, 9.88, 19.88], [2.14, 9.59, 20.02], [0.0, 12.12, 20.75], [2.14, 14.65, 21.48], [5.78, 14.36, 21.63], [1.47, 11.49, 23.1], [5.14, 11.2, 23.21], [7.27, 13.83, 23.94], [1.51, 8.25, 24.49], [1.51, 16.01, 24.65], [5.83, 13.07, 26.3], [2.19, 12.95, 26.21], [5.69, 15.2, 28.0], [6.11, 9.88, 27.53], [2.54, 9.84, 27.83], [1.13, 1.98, 46.75], [4.95, 1.99, 46.76], [6.69, 4.66, 46.64], [4.89, 4.65, 43.98], [1.21, 15.35, 43.99], [3.05, 1.98, 44.08], [1.24, 1.98, 41.27], [4.85, 1.98, 41.27], [6.7, 15.34, 41.27], [4.9, 15.34, 38.51], [1.2, 4.65, 38.51], [3.05, 1.98, 38.51], [1.24, 1.98, 35.75], [4.85, 1.98, 35.75], [6.7, 15.34, 35.75], [4.97, 15.24, 32.94], [1.35, 15.44, 32.85], [3.17, 2.07, 32.91], [3.02, 3.97, 29.9], [5.78, 1.83, 30.85], [7.13, 15.06, 30.04], [1.13, 7.33, 46.75], [4.95, 7.33, 46.76], [6.69, 10.0, 46.64], [4.89, 10.0, 43.98], [1.21, 4.65, 43.99], [3.05, 7.33, 44.08], [1.24, 7.32, 41.27], [4.85, 7.32, 41.27], [6.7, 4.65, 41.27], [4.9, 4.65, 38.51], [1.2, 10.0, 38.51], [3.05, 7.32, 38.51], [1.24, 7.32, 35.75], [4.85, 7.32, 35.75], [6.7, 4.65, 35.75], [4.92, 4.78, 33.07], [1.07, 4.59, 32.94], [2.9, 7.21, 32.97], [1.08, 7.47, 30.02], [4.61, 7.49, 30.29], [6.54, 4.83, 30.1], [1.13, 12.68, 46.75], [4.95, 12.68, 46.76], [6.69, 15.35, 46.64], [4.89, 15.35, 43.98], [1.21, 10.0, 43.99], [3.05, 12.68, 44.08], [1.24, 12.67, 41.27], [4.85, 12.67, 41.27], [6.7, 10.0, 41.27], [4.9, 10.0, 38.51], [1.2, 15.34, 38.51], [3.05, 12.67, 38.51], [1.24, 12.67, 35.75], [4.85, 12.67, 35.75], [6.7, 10.0, 35.75], [4.69, 9.96, 33.19], [1.16, 9.95, 33.05], [3.03, 12.7, 32.99], [1.27, 12.21, 30.26], [4.78, 12.6, 30.12], [6.44, 9.96, 30.64]], "largest_force_eV_per_A": 0.052}, "notes_on_the_results": {"warnings": ["The joined cell has rearranged, moving an atom of Zn in Ba₂ZnBi₂ by 1.8 Å and an atom of K in K₂Se by 2.7 Å, and another search could end elsewhere.", "Alone, the slab of Ba₂ZnBi₂ has rearranged, moving an atom of Zn by 1.6 Å, much as in the joined cell. Its bare levels are that slab's, and the work is measured against it."]}, "run_times": ["structure search with the learned potential PET-MAD and D3 (133 atoms): 153 s on 16 vCPUs (AMD EPYC).", "r²SCAN+rVV10 potentials and edges of a bulk crystal in our DFT code, 2 runs (3 to 10 atoms): 5 to 13 s each on 16 vCPUs (AMD EPYC).", "HSE06 band edges of a bulk crystal in our DFT code, 2 runs (3 to 10 atoms): 11 to 21 s each on 16 vCPUs (AMD EPYC).", "r²SCAN+rVV10 relaxation of a slab in our DFT code, 3 runs (63 to 133 atoms): 43 to 416 s each on 16 vCPUs (AMD EPYC).", "r²SCAN+rVV10 single point of a slab in our DFT code, 3 runs (63 to 133 atoms): 43 to 262 s each on 16 vCPUs (AMD EPYC)."]}